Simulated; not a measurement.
{"material": "amorphous As₃₈S₆₂", "family": "chalcogenide glasses", "design": {"Ge": 0, "As": 38, "Sb": 0, "Si": 0, "Ga": 0, "chalcogens": {"S": 100}}, "nominal_atomic_percent": {"As": 38, "S": 62.0}, "method": "One small cell of this glass, which a learned potential quenched from the melt. r²SCAN-D3 in the DFT code relaxed the atoms without spin, in a cell whose volume the potential had set, and HSE06 was run on the result. A gap lies between a cell's highest filled and lowest empty levels at Γ. The gap without tail states leaves about four orbitals per hundred atoms out of each band. The formation energy is from the elements' crystals, with no correction. The quench is many orders of magnitude faster than any real melt's, and the glass has no hydrogen or pores, so a deposited film may be denser or lighter. This composition may crystallise or unmix when it is really melted. In tests r²SCAN-D3 lowered the potential's resting cells by 20 to 75 meV/atom, so the potential's structures are approximate.", "check_against_measurements": "None of these values has been checked against measurements.", "atoms_in_the_cell": {"As": 30, "S": 49}, "shows_crystalline_order": false, "formation_energy_ev_per_atom": -0.048, "r2scan_gap_ev": 1.485, "r2scan_gap_without_tail_states_ev": 2.021, "hse06_gap_ev": 1.998, "hse06_gap_without_tail_states_ev": 2.593, "relaxation": {"converged": true, "steps": 62, "energy_change_ev": -3.83, "largest_force_left_ev_per_angstrom": 0.052}, "structure_from_the_learned_potential": {"cubic_cell_side_angstrom": 12.93, "positions_angstrom": {"As": [[11.151, 4.331, 10.455], [4.396, 6.064, 7.802], [7.27, 3.103, 4.003], [7.645, 1.83, 0.853], [8.914, 12.222, 12.109], [0.222, 12.44, 7.638], [11.851, 2.169, 8.29], [9.557, 6.751, 12.112], [2.809, 9.069, 6.542], [0.334, 12.297, 1.279], [9.916, 8.56, 9.168], [5.371, 11.112, 5.533], [0.329, 7.479, 8.354], [0.244, 6.299, 4.141], [11.958, 10.595, 2.598], [9.032, 12.072, 2.767], [3.086, 8.249, 12.059], [10.574, 3.933, 0.803], [3.449, 9.631, 8.948], [3.995, 0.475, 0.482], [4.946, 7.436, 1.952], [7.571, 9.413, 1.15], [5.111, 9.895, 1.324], [3.528, 2.733, 7.627], [2.874, 1.926, 10.826], [6.561, 9.307, 8.046], [1.116, 9.179, 2.446], [10.647, 10.921, 5.633], [6.299, 12.197, 10.138], [10.608, 4.452, 4.207]], "S": [[7.039, 0.236, 2.406], [0.67, 5.79, 1.942], [8.498, 7.061, 10.116], [9.319, 0.921, 10.573], [1.654, 0.247, 2.943], [8.14, 5.16, 6.559], [8.89, 4.545, 12.314], [11.977, 3.076, 12.157], [5.746, 8.925, 5.93], [6.314, 11.568, 7.758], [0.012, 0.669, 9.599], [7.972, 10.766, 10.649], [0.233, 7.594, 1.063], [7.484, 1.15, 9.653], [3.775, 0.943, 8.998], [11.061, 11.388, 11.992], [0.178, 8.896, 10.182], [2.702, 1.7, 1.934], [10.805, 6.672, 3.984], [3.495, 7.513, 9.755], [10.982, 11.758, 7.71], [11.679, 6.335, 11.368], [0.098, 1.465, 6.465], [9.803, 1.92, 1.568], [6.737, 3.647, 1.904], [9.925, 4.156, 6.41], [9.356, 12.684, 4.928], [7.375, 5.31, 4.666], [8.676, 9.027, 7.315], [3.136, 11.219, 5.912], [12.796, 4.162, 4.726], [5.57, 2.359, 6.669], [2.804, 6.146, 4.741], [12.578, 11.534, 4.637], [10.912, 9.721, 0.157], [8.142, 10.01, 3.254], [7.168, 7.212, 1.525], [2.416, 12.901, 11.882], [0.534, 9.016, 6.688], [4.715, 2.211, 12.143], [4.811, 9.714, 12.03], [1.761, 10.577, 0.802], [5.119, 2.777, 4.693], [1.437, 10.425, 9.77], [11.097, 7.108, 7.876], [12.906, 4.068, 8.964], [2.454, 5.623, 6.665], [4.199, 4.297, 9.149], [4.163, 6.503, 0.039]]}}, "structure_relaxed_by_dft": {"cubic_cell_side_angstrom": 12.93, "positions_angstrom": {"As": [[11.448, 4.522, 10.326], [5.169, 5.812, 6.582], [6.648, 2.058, 3.59], [7.758, 2.189, 0.674], [8.744, 12.504, 11.805], [0.38, 12.366, 7.55], [11.846, 2.06, 8.378], [9.693, 7.053, 12.504], [3.319, 8.625, 7.313], [0.358, 12.616, 0.795], [10.219, 8.546, 9.403], [5.461, 11.158, 5.76], [0.542, 7.153, 9.17], [11.843, 6.651, 4.213], [11.932, 11.213, 2.373], [9.482, 11.986, 2.758], [3.199, 7.866, 12.791], [10.924, 3.886, 0.609], [3.691, 9.394, 9.697], [3.763, 1.927, 0.387], [5.307, 7.051, 2.559], [7.7, 9.613, 1.173], [5.312, 9.516, 1.983], [3.203, 2.776, 7.095], [2.224, 2.147, 10.633], [6.978, 9.314, 7.999], [0.78, 9.475, 2.39], [11.031, 10.853, 5.449], [5.861, 12.239, 9.632], [10.556, 3.839, 4.919]], "S": [[6.857, 0.473, 1.903], [0.306, 6.242, 2.474], [8.618, 7.35, 10.513], [8.866, 0.898, 9.984], [1.274, 1.026, 2.4], [7.78, 3.436, 6.705], [9.128, 4.822, 12.48], [11.692, 2.703, 11.77], [6.356, 9.069, 5.822], [6.955, 11.658, 7.599], [12.894, 0.388, 9.594], [7.269, 10.965, 10.795], [12.637, 7.807, 1.273], [6.868, 1.337, 9.944], [3.337, 1.309, 8.797], [10.741, 11.474, 11.594], [0.412, 8.896, 10.681], [1.763, 2.666, 1.269], [9.918, 5.578, 3.586], [3.423, 7.344, 10.559], [11.265, 11.37, 7.619], [12.589, 6.041, 11.424], [12.843, 1.414, 6.464], [9.802, 2.207, 1.71], [6.562, 3.648, 1.969], [9.542, 4.46, 6.91], [9.693, 12.69, 4.837], [6.608, 4.44, 5.349], [9.021, 8.708, 7.454], [3.465, 10.844, 6.665], [12.55, 4.831, 5.373], [4.742, 1.326, 6.116], [3.579, 7.45, 4.021], [0.004, 11.662, 4.584], [10.76, 10.171, 0.241], [8.599, 9.974, 3.222], [7.978, 7.4, 1.061], [2.912, 0.336, 11.871], [1.129, 8.508, 7.177], [3.893, 3.425, 11.652], [4.843, 9.401, 12.728], [1.691, 10.758, 0.739], [4.486, 1.546, 4.095], [1.594, 10.374, 9.965], [11.394, 7.032, 8.215], [0.176, 3.848, 8.831], [3.503, 5.664, 5.016], [4.432, 4.398, 8.144], [4.416, 6.138, 0.743]]}}, "run_times": ["a learned potential's quench at 0.5 K/ps in LAMMPS, 4 melts to a run, 4 runs (400 atoms): 4,332 to 5,053 s each on 4 vCPUs (AMD EPYC, Intel Xeon).", "a learned potential's quench of 6 small cells in LAMMPS (79 atoms): 209 s on 4 vCPUs (Intel Xeon).", "r²SCAN-D3 relaxation, 6 runs (79 atoms): 98 to 301 s each on 16 vCPUs (AMD EPYC, Intel Xeon).", "r²SCAN-D3 single point, 6 runs (79 atoms): 7 to 14 s each on 16 vCPUs (AMD EPYC).", "HSE06 single point, 6 runs (79 atoms): 19 to 25 s each on 16 vCPUs (AMD EPYC)."]}